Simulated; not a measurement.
{"property": "how strain changes a point defect's energies", "host": "bixbyite Sc2O3", "formula": "Sc2O3", "defect": "Zr on a site of Sc paired with an interstitial H", "symbol": "Zr_Sc–H_i", "method": "Plane-wave PAW DFT, in a supercell of 160 sites with one k-point away from Γ, Gaussian smearing of 0.01 eV and no symmetry, at 0 K and without vibrations, dispersion or spin–orbit coupling. Each charge starts from its own lowest site, structure and spin, which a search of many sites, rebonded shapes and random moves had found in r²SCAN and HSE06, without strain and with an older build. HSE06 relaxed the atoms to 0.005 eV/Å without strain, and to 0.01 at each strain of the series. DD-r²SCAN and r²SCAN each moved the atoms again, without strain. Each method has its own lattice and elastic constants, and its cutoff's middle is 510 eV in HSE06, 570 eV in DD-r²SCAN and 570 eV in r²SCAN. DD-r²SCAN is a dielectric-dependent global hybrid on r²SCAN, whose 23.5% of exact exchange is the inverse of r²SCAN's optical permittivity. Each relaxed cell was searched for lower electronic states. A strained one starts from the unstrained structure and magnetic order, so another form may come lower under strain. Dipoles come from the stress less the perfect supercell's, averaged over the defect's own symmetry. Charged formation energies have Kumagai and Oba's correction, with r²SCAN's static permittivity and its slope in the strain. Their dipoles take the band edge's own slope, in place of the program's estimated offset.", "known_error": "Against measurements, and as a share of their mean size, HSE06 missed the volumes of 12 dopants in Si, Ge, GaAs and diamond by 20% on average, the pressure shifts of 16 levels in Si, Ge, GaAs and InP by 19%, and the traceless dipoles of 6 defects in Si and diamond by 26%, with every clear sign right. Most of those levels' shifts are largely the band's own. No other host was checked, and so no oxide or nitride.", "definitions": "Strain and stress are positive in tension. The conventional cell's a lies along x and its b in the plane of x and y, and tensors are listed as xx, yy, zz, yz, xz and xy. The elastic dipole is minus the formation energy's slope in the strain, with the atoms' chemical potentials fixed. The relaxation volume is that energy's slope in the pressure, where 1 Å³ is 6.24 meV/GPa. It's the crystal's change of volume at a fixed number of sites. An atom's listed neighbours are only its nearest, and may leave out bonds that are over about a tenth longer. A charged defect's values depend on where its electrons go, and have the Fermi level tied to the valence band's top unless they name the conduction band. Where a strain splits either edge, dipoles and slopes take its mean, while the series takes the highest valence state and the lowest conduction one. Under biaxial strain the crystal is a film on the named plane with a free face, and under uniaxial stress a bar along the named direction with free sides, both by linear elasticity. Slopes are for the printed orientation under each equivalent plane or direction. The series takes at each sign the one that lowers the energy most, as if the defect could turn. Each charge is oriented and turned by itself, so the difference of two charges' printed slopes needn't be a level's. The values hold only for the printed form and its copies under the host's symmetry. Any form on an unlike site or along an unlike bond wasn't strained, though it can lie close in energy and have slopes of the other sign.", "notes": ["At the charge +2: In the search this pair lay above its separated parts at every Fermi level, so it isn't bound, and would last only while they can't move.", "At the charge -2: In the search this pair lay above its separated parts at every Fermi level, so it isn't bound, and would last only while they can't move."], "host_crystal": {"space_group": "Ia-3", "a_b_c_Å": {"HSE06": [9.825, 9.825, 9.825], "DD-r²SCAN": [9.799, 9.799, 9.799], "r²SCAN": [9.834, 9.834, 9.834]}, "volume_per_atom_Å3": {"HSE06": 11.85, "DD-r²SCAN": 11.76, "r²SCAN": 11.89}, "bulk_modulus_GPa": {"HSE06": 182, "DD-r²SCAN": 192, "r²SCAN": 182}, "elastic_constants_in_HSE06_GPa": {"C11": 292, "C12": 128, "C44": 95}, "band_gap_eV": {"HSE06": 5.71, "DD-r²SCAN": 6.73, "r²SCAN": 4.44}, "gap_under_pressure_meV_per_GPa": {"HSE06": 8.1, "DD-r²SCAN": 8.1, "r²SCAN": 8.3}, "dipole_to_add_per_unit_charge_for_the_conduction_band_in_HSE06_eV": [1.5, 1.5, 1.5, 0.0, 0.0, 0.0]}, "states": [{"charge": 2, "net_spin_μB": 0, "structure_in_HSE06": {"point_group_within_0.1_Å": "1", "in_words": "One Zr has 6 O at 2.06 to 2.15 Å, and lies on a site of Sc, which in the perfect crystal has 6 neighbours at a mean 2.12 Å. One H lies between the sites, with 1 O at 0.99 Å.", "nearest_atoms_Å": ["H 1.49 0.10 -0.09", "Zr -1.49 -0.11 0.09", "O 1.80 0.81 -0.72", "O -3.00 0.95 1.03", "O -3.00 -1.17 -0.83", "O -0.78 -1.59 1.36", "O -0.79 1.38 -1.19", "O -0.33 1.06 1.46", "O -0.33 -1.26 -1.29"]}, "Bader_charges_and_volumes_in_HSE06": "Zr +2.68 e and 10.1 Å³; H +0.61 e and 1.4 Å³; the perfect host's O -1.43 e and 14.1 Å³; the perfect host's Sc +2.14 e and 8.4 Å³", "elastic_dipole_eV": {"HSE06": [7.9, 4.8, 4.5, 1.0, 0.6, -0.7], "DD-r²SCAN": [8.0, 4.9, 4.7, 1.1, 0.6, -0.8], "r²SCAN": [8.1, 5.1, 4.9, 1.1, 0.6, -0.8]}, "relaxation_volume_Å3": {"HSE06": 5.0, "DD-r²SCAN": 4.9, "r²SCAN": 5.3}, "relaxation_volume_with_the_Fermi_level_at_the_conduction_band_Å3": {"HSE06": 7.6, "DD-r²SCAN": 7.5, "r²SCAN": 7.9}, "slopes_of_the_formation_energy": {"meV_per_%_of_biaxial_strain": {"(0 0 1)": {"HSE06": -87, "DD-r²SCAN": -88, "r²SCAN": -88}, "(0 1 0)": {"HSE06": -82, "DD-r²SCAN": -83, "r²SCAN": -84}, "(1 0 0)": {"HSE06": -23, "DD-r²SCAN": -25, "r²SCAN": -27}}, "meV_per_%_of_strain_under_uniaxial_stress": {"[1 1 0], [1 0 -1]": {"HSE06": -24, "DD-r²SCAN": -24, "r²SCAN": -24}, "[1 -1 0]": {"HSE06": -42, "DD-r²SCAN": -44, "r²SCAN": -43}, "[1 0 1]": {"HSE06": -38, "DD-r²SCAN": -40, "r²SCAN": -40}, "[0 1 -1]": {"HSE06": 4, "DD-r²SCAN": 4, "r²SCAN": 4}, "[0 1 1]": {"HSE06": -21, "DD-r²SCAN": -23, "r²SCAN": -24}}}}, {"charge": 0, "net_spin_μB": 0, "structure_in_HSE06": {"point_group_within_0.1_Å": "1", "in_words": "One Zr has 1 H at 2.02 Å and 6 O at 2.07 to 2.22 Å, and lies 0.17 Å from a site of Sc, which in the perfect crystal has 6 neighbours at a mean 2.12 Å. One H lies between the sites, with 1 Zr at 2.02 Å, 2 Sc at 2.11 to 2.12 Å, 3 O at 2.28 to 2.31 Å and 1 Sc at 2.45 Å.", "nearest_atoms_Å": ["Zr -0.64 -0.44 -0.65", "H 0.64 0.44 0.66", "O 0.82 0.50 -1.78", "O 0.80 -1.77 0.06", "O -1.56 1.04 0.51", "Sc 2.02 -0.84 1.61", "Sc -0.26 1.82 1.98", "O -1.83 -1.67 0.64", "O -1.83 0.62 -2.12", "O -1.38 -2.02 -2.03", "O 1.25 0.61 2.88", "Sc 2.07 1.87 -0.71"]}, "Bader_charges_and_volumes_in_HSE06": "Zr +2.65 e and 10.0 Å³; H -0.60 e and 6.7 Å³", "elastic_dipole_eV": {"HSE06": [4.5, 4.8, 4.1, 0.3, -0.1, -1.4], "DD-r²SCAN": [4.8, 5.1, 4.4, 0.3, -0.1, -1.4], "r²SCAN": [4.8, 5.0, 4.4, 0.3, 0.0, -1.4]}, "relaxation_volume_Å3": {"HSE06": 3.9, "DD-r²SCAN": 4.0, "r²SCAN": 4.2}, "slopes_of_the_formation_energy": {"meV_per_%_of_biaxial_strain": {"(0 0 1)": {"HSE06": -57, "DD-r²SCAN": -60, "r²SCAN": -58}, "(0 1 0)": {"HSE06": -45, "DD-r²SCAN": -47, "r²SCAN": -47}, "(1 0 0)": {"HSE06": -50, "DD-r²SCAN": -53, "r²SCAN": -52}}, "meV_per_%_of_strain_under_uniaxial_stress": {"[1 1 0]": {"HSE06": -5, "DD-r²SCAN": -6, "r²SCAN": -5}, "[1 -1 0]": {"HSE06": -39, "DD-r²SCAN": -41, "r²SCAN": -39}, "[1 0 -1]": {"HSE06": -18, "DD-r²SCAN": -19, "r²SCAN": -18}, "[1 0 1], [0 1 -1]": {"HSE06": -16, "DD-r²SCAN": -17, "r²SCAN": -17}, "[0 1 1]": {"HSE06": -23, "DD-r²SCAN": -23, "r²SCAN": -23}}}}, {"charge": -2, "net_spin_μB": 0, "structure_in_HSE06": {"point_group_within_0.1_Å": "1", "in_words": "One H lies between the sites, with 3 Sc at 2.09 to 2.11 Å, 1 Sc at 2.27 Å and 6 O at 2.33 to 2.44 Å. One Zr has 5 O at 2.07 to 2.17 Å and 1 O at 2.41 Å, and lies 0.29 Å from a site of Sc, which in the perfect crystal has 6 neighbours at a mean 2.12 Å.", "nearest_atoms_Å": ["H -1.86 -0.39 -0.45", "Zr 1.86 0.39 0.44", "O 0.59 1.80 -0.40", "O 2.47 1.80 1.85", "Sc -0.89 -1.66 0.90", "Sc -0.56 0.58 -1.76", "O 2.99 -0.58 -1.02", "Sc -3.16 0.94 0.53", "O 3.05 -0.84 1.73", "O 0.43 -0.90 -0.55", "Sc -3.18 -1.71 -1.74", "O -1.99 1.87 -0.98", "O -2.40 -0.49 1.82", "O 0.32 -0.39 2.14", "O -1.84 -2.81 -0.55", "O -4.30 -0.50 -0.43", "O -1.99 -0.39 -2.88"]}, "Bader_charges_and_volumes_in_HSE06": "H -0.62 e and 6.9 Å³; Zr +1.97 e and 14.5 Å³", "elastic_dipole_eV": {"HSE06": [11.3, 11.9, 11.7, 1.0, -1.9, -0.3], "DD-r²SCAN": [11.7, 12.3, 12.1, 1.0, -1.9, -0.4], "r²SCAN": [11.3, 11.7, 11.5, 1.0, -1.8, -0.4]}, "relaxation_volume_Å3": {"HSE06": 10.2, "DD-r²SCAN": 10.0, "r²SCAN": 10.1}, "relaxation_volume_with_the_Fermi_level_at_the_conduction_band_Å3": {"HSE06": 7.6, "DD-r²SCAN": 7.4, "r²SCAN": 7.5}, "slopes_of_the_formation_energy": {"meV_per_%_of_biaxial_strain": {"(0 0 1)": {"HSE06": -130, "DD-r²SCAN": -132, "r²SCAN": -126}, "(0 1 0)": {"HSE06": -126, "DD-r²SCAN": -129, "r²SCAN": -123}, "(1 0 0)": {"HSE06": -137, "DD-r²SCAN": -139, "r²SCAN": -132}}, "meV_per_%_of_strain_under_uniaxial_stress": {"[1 1 0]": {"HSE06": -45, "DD-r²SCAN": -45, "r²SCAN": -43}, "[1 -1 0]": {"HSE06": -54, "DD-r²SCAN": -56, "r²SCAN": -53}, "[1 0 -1]": {"HSE06": -71, "DD-r²SCAN": -72, "r²SCAN": -69}, "[1 0 1]": {"HSE06": -25, "DD-r²SCAN": -26, "r²SCAN": -24}, "[0 1 -1]": {"HSE06": -39, "DD-r²SCAN": -41, "r²SCAN": -37}, "[0 1 1]": {"HSE06": -65, "DD-r²SCAN": -66, "r²SCAN": -63}}}}], "levels": [{"transition": "(+2/0)", "above_the_valence_band_eV": {"HSE06": 3.46, "DD-r²SCAN": 3.94, "r²SCAN": 2.63}, "growth_of_its_distance_from_the_valence_band_meV_per_GPa": {"HSE06": -3, "DD-r²SCAN": -3, "r²SCAN": -4}, "growth_of_its_distance_from_the_conduction_band_meV_per_GPa": {"HSE06": 12, "DD-r²SCAN": 11, "r²SCAN": 12}}, {"transition": "(0/-2)", "notes": ["In r²SCAN it lies outside the gap."], "above_the_valence_band_eV": {"HSE06": 5.48, "DD-r²SCAN": 6.12, "r²SCAN": 4.64}, "growth_of_its_distance_from_the_valence_band_meV_per_GPa": {"HSE06": 20, "DD-r²SCAN": 19, "r²SCAN": 19}, "growth_of_its_distance_from_the_conduction_band_meV_per_GPa": {"HSE06": -11, "DD-r²SCAN": -11, "r²SCAN": -10}}], "agreement_of_the_methods": "Each of the defect's volumes and slopes has 3 methods. Of the 31 that aren't close to zero, they agree on every sign, and their range is a median 5% of the largest size. They agree on the order of the charges' volumes.", "series_in_HSE06": {"hydrostatic_pressure": {"volume_change_%": [-1.5, 0.0, 1.5], "pressure_GPa": [2.83, 0.0, -2.64], "band_gap_eV": [5.734, 5.712, 5.69], "charge_+2": {"change_in_formation_energy_meV": [87, 0, -85], "the_same_at_the_conduction_band_meV": [131, 0, -129], "mean_distance_from_Zr_to_its_6_nearest_O_Å": [2.087, 2.095, 2.102], "mean_distance_from_H_to_its_1_nearest_O_Å": [0.995, 0.994, 0.993]}, "charge_0": {"change_in_formation_energy_meV": [69, 0, -66], "mean_distance_from_Zr_to_its_1_nearest_H_Å": [2.02, 2.025, 2.029], "mean_distance_from_H_to_its_1_nearest_Zr_Å": [2.02, 2.025, 2.029]}, "charge_-2": {"change_in_formation_energy_meV": [174, 0, -173], "mean_distance_from_H_to_its_4_nearest_Sc_Å": [2.127, 2.138, 2.15], "mean_distance_from_Zr_to_its_5_nearest_O_Å": [2.104, 2.11, 2.117]}, "(+2/0)_above_the_valence_band_eV": [3.447, 3.456, 3.465], "(0/-2)_above_the_valence_band_eV": [5.537, 5.431]}, "biaxial_strain_on_(0 0 1)_unless_another_is_named": {"strain_%": [-2.0, -1.0, 0.0, 1.0, 2.0], "stress_GPa": [-6.55, -3.17, 0.0, 2.97, 5.76], "volume_change_per_unit_strain": 1.13, "band_gap_eV": [5.673, 5.697, 5.712, 5.649, 5.582], "rise_of_the_valence_top_beyond_its_mean_slope_meV": [67, 31, 0, 46, 92], "charge_+2": {"plane": ["(1 0 0)", "(1 0 0)", null, "(0 0 1)", "(0 0 1)"], "change_in_formation_energy_meV": [177, 84, 0, 5, 12], "the_same_at_the_conduction_band_meV": [98, 53, 0, -122, -249], "mean_distance_from_Zr_to_its_6_nearest_O_Å": [2.084, 2.089, 2.095, 2.1, 2.106], "mean_distance_from_H_to_its_1_nearest_O_Å": [1.005, 0.999, 0.994, 0.994, 0.995]}, "charge_0": {"plane": ["(0 1 0)", "(0 1 0)", null, "(0 0 1)", "(0 0 1)"], "change_in_formation_energy_meV": [115, 51, 0, -51, -91], "mean_distance_from_Zr_to_its_1_nearest_H_Å": [2.005, 2.015, 2.025, 2.022, 2.016], "mean_distance_from_H_to_its_1_nearest_Zr_Å": [2.005, 2.015, 2.025, 2.022, 2.016]}, "charge_-2": {"plane": ["(0 1 0)", "(0 1 0)", null, "(1 0 0)", "(1 0 0)"], "change_in_formation_energy_meV": [147, 72, 0, -220, -426], "mean_distance_from_H_to_its_4_nearest_Sc_Å": [2.121, 2.129, 2.138, 2.146, 2.155], "mean_distance_from_Zr_to_its_5_nearest_O_Å": [2.098, 2.104, 2.11, 2.116, 2.121]}, "(+2/0)_above_the_valence_band_eV": [3.425, 3.439, 3.456, 3.428, 3.404]}, "uniaxial_stress_along_[1 1 0]_unless_another_is_named": {"strain_%": [-1.0, 0.0, 1.0], "stress_GPa": [-2.39, 0.0, 2.29], "volume_change_per_unit_strain": 0.43, "band_gap_eV": [5.704, 5.712, 5.688], "rise_of_the_valence_top_beyond_its_mean_slope_meV": [15, 0, 18], "charge_+2": {"direction": ["[0 1 -1]", null, "[1 -1 0]"], "change_in_formation_energy_meV": [26, 0, -7], "the_same_at_the_conduction_band_meV": [9, 0, -56], "mean_distance_from_Zr_to_its_6_nearest_O_Å": [2.094, 2.095, 2.097], "mean_distance_from_H_to_its_1_nearest_O_Å": [0.997, 0.994, 0.993]}, "charge_0": {"direction": ["[1 1 0]", null, "[1 -1 0]"], "change_in_formation_energy_meV": [5, 0, -37], "mean_distance_from_Zr_to_its_1_nearest_H_Å": [2.018, 2.025, 2.017], "mean_distance_from_H_to_its_1_nearest_Zr_Å": [2.018, 2.025, 2.017]}, "charge_-2": {"direction": ["[1 0 1]", null, "[1 0 -1]"], "change_in_formation_energy_meV": [-5, 0, -105], "mean_distance_from_H_to_its_4_nearest_Sc_Å": [2.135, 2.138, 2.141], "mean_distance_from_Zr_to_its_5_nearest_O_Å": [2.106, 2.11, 2.111]}, "(+2/0)_above_the_valence_band_eV": [3.445, 3.456, 3.441]}}, "run_times": ["HSE06 relaxation and search for lower states of the perfect supercell, in the DFT code (160 atoms): 33 s on one H200.", "HSE06 relaxation and search for lower states, in the DFT code, 3 runs (161 atoms): 36 to 45 s each on one H100.", "HSE06 relaxations and searches for lower states under strain of the perfect supercell, in the DFT code, 9 runs (160 atoms): 60 to 115 s each on one H200.", "HSE06 relaxations and searches for lower states under strain, in the DFT code, 3 runs (161 atoms): 237 to 307 s each on one H100.", "DD-r²SCAN relaxation and search for lower states of the perfect supercell, in the DFT code (160 atoms): 51 s on one H200.", "DD-r²SCAN relaxation and search for lower states, in the DFT code, 3 runs (161 atoms): 50 to 95 s each on one H100.", "r²SCAN relaxation and search for lower states of the perfect supercell, in the DFT code (160 atoms): 311 s on 8 vCPUs (AMD EPYC).", "r²SCAN relaxation and search for lower states, in the DFT code, 3 runs (161 atoms): 435 to 1,105 s each on 8 vCPUs (AMD EPYC 9755)."]}